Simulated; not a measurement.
{"material": "C2/m CuNbO₃(110) on F-43m ErAuSn(100)", "family": "junctions of semiconductors and insulators", "design": {"substrate": "ErAuSn", "film": "CuNbO3", "fit": 1}, "method": "One abrupt interface between two stoichiometric slabs in vacuum, at 0 K, with the film strained to the substrate. Indices are on the axes of each space group's standard setting. Each crystal was relaxed beforehand in r²SCAN+rVV10 in VASP. The learned potential PET-MAD ranked its faces and endings, and with D3 chose the arrangement, and but for magnetic metals and some other magnets set the film's thinning and inner displacements and each slab's far face, which DFT holds as they are. r²SCAN+rVV10 in our DFT code (PAW, 480 eV, dipole correction) relaxed up to 6 Å on each side of the interface, and the same atoms of each slab alone, for up to three pairs of endings. The values are those of the pair with the highest work of separation less the cost of its two cuts, which is the potential's less what the bare slabs gain in DFT. Band edges are those of the unstrained bulk crystals in HSE06, plus any spin–orbit shift from r²SCAN in VASP, lined up by the atoms' potentials in each slab's middle, and followed to the interface along any field there.", "check_against_measurements": {"summary": "The valence offsets were compared with published measurements on 103 pairs, whatever face was measured, and the conduction offsets on 40, many of them derived from measured gaps. They were 0.91 and 0.93 eV off (root mean square). Half of the valence offsets were within 0.38 eV, but 19 missed by over 1 eV, and the worst by 3.9 eV. Sorted afterwards, those with a face that is said to be made neutral by a partly filled plane, or with a warning of a field, did no better than predicting no change, and those with a gap of over 6 eV were about 1.2 eV off. The work and the dipole are unchecked. About a fifth of the library was added after this comparison: most of its magnets, ordered alloys and semimetals, every crystal of over 24 atoms, and those with Pr, Nd or a noble gas.", "properties": {"valence offset": {"bar": "missed, with a mean error in a change of 0.92 eV, against a bar of 0.35 and 1.76 for predicting no change", "least_change_taken_as_resolved": "0.95 eV"}, "conduction offset": {"bar": "missed, with a mean error in a change of 0.70 eV, against a bar of 0.35 and 1.42 for predicting no change", "least_change_taken_as_resolved": "0.95 eV"}}}, "known_limit": "Where our DFT code holds a lanthanide's 4f shell in the core, it uses pslibrary's PAW files with an added f projector. That projector was set by agreement with VASP, so a repeat in VASP isn't wholly independent.", "warnings": ["The 4f electrons of Er are held in the core, as for a trivalent atom, by pslibrary's PAW files with an added f projector that was set by agreement with VASP.", "Nothing tests how far the two crystals would react in time, or whether this interface could be grown. Other faces, endings or oxygen contents can give very different values."], "caution": "Some of these results are doubtful; see the notes after them.", "substrate": {"formula": "ErAuSn", "space_group": "F-43m", "lattice_lengths_A": [6.618, 6.618, 6.618], "face": "(100)", "cells_in_the_ending": 2, "outer_planes_before_relaxing": "Au, Er₂Sn₂ at 1.7 Å", "on_the_relaxed_bare_face": "each element's outermost atom lies at a depth of 0.0 Å for Au, 1.1 Å for Sn and 1.2 Å for Er", "hse06_gap_eV": 0.03, "r2scan_rvv10_gap_without_spin_orbit_coupling_eV": 0.1, "spin_orbit_coupling_included": true, "bare_ionisation_energy_eV": 3.81, "bare_electron_affinity_eV": 3.78}, "film": {"formula": "CuNbO3", "space_group": "C2/m", "lattice_lengths_A": [9.458, 8.445, 6.685], "face": "(110)", "cells_in_the_ending": 1, "outer_planes_before_relaxing": "O, O at 0.9 Å, CuNbO at 1.4 Å, NbO at 1.7 Å", "on_the_relaxed_bare_face": "each element's outermost atom lies at a depth of 0.0 Å for O, 1.5 Å for Nb and 1.6 Å for Cu", "note": "The lattice lengths are the unstrained crystal's, and the bare levels the strained film's.", "hse06_gap_eV": 2.24, "r2scan_rvv10_gap_without_spin_orbit_coupling_eV": 1.28, "spin_orbit_coupling_included": true, "bare_ionisation_energy_eV": 7.1, "bare_electron_affinity_eV": 4.85}, "fit": "1 cell of CuNbO₃(110) on 2 of ErAuSn(100), with [001] along [001], in 43.8 Å² and 122 atoms; the film is strained by +4.7% and −1.3% in the plane and −1.7% along its normal", "values": {"valence_offset_eV": -2.04, "conduction_offset_eV": 0.17, "work_of_separation_J_per_m2": 1.46, "shortest_distance_across_A": 2.11, "interface_dipole_eV": 1.25, "alignment": "straddling (type I), with the lower conduction edge in ErAuSn and the higher valence edge in ErAuSn"}, "standard_errors": {"work_of_separation_J_per_m2": 0.02, "valence_offset_eV": 0.03, "conduction_offset_eV": 0.03, "interface_dipole_eV": 0.17, "shortest_distance_across_A": 0.01}, "definitions": {"valence_offset_eV": "The film's valence edge less the substrate's.", "conduction_offset_eV": "The film's conduction edge less the substrate's.", "work_of_separation_J_per_m2": "The energy to part the interface into two relaxed slabs, with the film still strained.", "shortest_distance_across_A": "The shortest distance between an atom of the substrate and one of the film.", "interface_dipole_eV": "How far joining raises the film's levels against the substrate's, from where a common vacuum level puts them.", "standard_errors": "Rough allowances for tied endings, a field in a slab, charge in r²SCAN's bands or a semimetal's gap on the k-mesh. They aren't statistical, and leave out the method's own error."}, "search": ["the learned potential PET-MAD, with D3's dispersion, relaxed 32 placings of 2 pairs of endings, and has a work of separation of 1.44 J/m² for this one", "ErAuSn(100) is made neutral by a partly filled outer plane, and ends, before relaxing and in 2 cells of its face, in Au, Er₂Sn₂ at 1.7 Å", "CuNbO₃ ends, before relaxing and in one cell of its face, in O, O at 0.9 Å, CuNbO at 1.4 Å, NbO at 1.7 Å", "the potential has no spin, and was given Y in place of Er"], "other_endings": ["in the same DFT with CuNbO₃ ending in O, CuO at 0.5 Å, CuNbO at 0.9 Å, NbO at 1.2 Å, which ranks 0.00 J/m² behind: valence offset −1.99 eV, conduction offset +0.23 eV, dipole +0.90 eV and work of separation 1.50 J/m², with a bare ionisation energy of 6.70 eV for CuNbO₃ and O–Er nearest across (its joined cell's furthest atom, of Cu, moved 1.36 Å; less sure, for a field in a slab, next to no gap in the joined cell, states deep in a bare slab's gap, a rearranged joined cell and the start of a reaction or of mixing)", "another pair of endings ties with the first, in this ranking or in the potential's alone, so its values could have come first"], "bonding": "shortest distance across 2.11 Å (O–Er, the film's atom first); contacts within 1.17 times their covalent radii and 0.7 Å of both atoms' shortest: O–Er 4.6 per nm² at 2.11–2.20 Å, Cu–Au 2.3 per nm² at 2.84 Å", "structure": {"cell_A": [[4.679, 4.679, 0.0], [-4.679, 4.679, 0.0], [0.0, 0.0, 61.44]], "symbols": "Au Er Sn Er Sn Au Au Er Sn Er Sn Au Au Er Sn Er Sn Au Au Er Sn Er Sn Au Au Er Sn Er Sn Au Au Er Sn Er Sn Au Au Er Sn Er Sn Au O O O Nb Cu O Nb Cu O O O O Cu Nb O Cu Nb O O O O O O Nb Cu O Nb Cu O O O O Cu Nb O Cu Nb O O O O O O Nb Cu O Nb Cu O O O O Cu Nb O Cu Nb O O O O O O Nb Cu O Nb Cu O O O O Cu Nb O Cu Nb O O O", "substrate_atoms": 42, "positions_from_the_learned_potential_A": [[-2.34, 4.68, 6.84], [4.47, 4.68, 8.15], [2.33, 6.94, 8.07], [0.2, 4.68, 8.16], [2.34, 2.42, 8.06], [-0.0, 7.02, 9.82], [-0.0, 2.34, 9.82], [-2.34, 7.02, 11.5], [0.01, 4.68, 11.5], [-2.34, 2.34, 11.5], [4.67, 4.68, 11.5], [-2.34, 4.68, 13.19], [2.34, 4.68, 13.19], [0.0, 0.0, 14.84], [-2.34, 2.34, 14.84], [0.0, 4.68, 14.84], [2.34, 2.34, 14.84], [0.0, 7.02, 16.49], [0.0, 2.34, 16.49], [-2.34, 7.02, 18.15], [0.0, 4.68, 18.15], [-2.34, 2.34, 18.15], [0.0, 0.0, 18.15], [-2.34, 4.68, 19.8], [2.34, 4.68, 19.8], [0.0, 0.0, 21.46], [-2.34, 2.34, 21.46], [-0.0, 4.68, 21.46], [2.34, 2.34, 21.46], [0.0, 7.02, 23.11], [0.0, 2.34, 23.11], [2.34, 2.34, 24.8], [0.0, 4.69, 24.82], [-2.34, 2.35, 24.81], [-0.0, 9.35, 24.81], [-2.32, 4.68, 26.52], [2.32, 4.69, 26.51], [0.04, 9.1, 28.21], [2.33, 6.98, 28.21], [0.0, 4.93, 28.31], [-2.31, 7.05, 28.14], [0.01, 2.36, 29.45], [3.68, 3.79, 54.6], [-0.51, 4.18, 53.67], [0.21, 1.41, 53.35], [-1.3, 2.73, 52.94], [1.07, 4.71, 53.02], [-3.13, 3.22, 53.23], [-0.22, 8.78, 53.11], [1.83, 2.03, 52.63], [2.68, 5.34, 52.42], [-1.14, 7.25, 52.08], [-1.09, 2.78, 51.08], [4.54, 4.54, 50.83], [0.61, 3.19, 50.48], [2.75, 5.52, 50.37], [1.05, 6.37, 50.36], [-3.26, 5.25, 50.22], [-0.67, 7.19, 50.12], [2.24, 3.77, 49.86], [-1.65, 5.77, 49.63], [-1.2, 1.47, 48.76], [-0.17, 7.93, 48.37], [0.25, 3.66, 47.59], [-3.66, 5.56, 47.14], [-0.63, 2.19, 47.05], [1.82, 4.18, 46.9], [-2.43, 2.94, 46.78], [0.56, 8.39, 46.7], [-2.07, 6.21, 46.46], [3.38, 4.86, 46.27], [-0.4, 6.78, 45.89], [-0.34, 2.2, 45.06], [-4.12, 4.12, 44.68], [1.33, 2.76, 44.48], [3.38, 5.27, 44.24], [1.69, 6.02, 44.16], [-2.56, 4.8, 44.04], [-0.12, 6.78, 43.89], [2.93, 3.41, 43.8], [-0.99, 5.31, 43.35], [-0.57, 1.05, 42.57], [0.46, 7.51, 42.18], [0.88, 3.24, 41.4], [-3.03, 5.14, 40.95], [0.0, 1.77, 40.86], [2.45, 3.76, 40.71], [-1.8, 2.52, 40.59], [1.19, 7.97, 40.51], [-1.44, 5.79, 40.26], [4.01, 4.44, 40.07], [0.23, 6.36, 39.69], [0.29, 1.78, 38.86], [-3.49, 3.7, 38.48], [1.96, 2.34, 38.29], [4.01, 4.85, 38.04], [2.32, 5.6, 37.97], [-1.93, 4.38, 37.84], [0.51, 6.36, 37.7], [-1.12, 7.67, 37.6], [-0.36, 4.89, 37.15], [0.06, 0.63, 36.38], [1.09, 7.09, 35.99], [1.5, 2.86, 35.22], [-2.41, 4.78, 34.76], [0.59, 1.4, 34.71], [3.1, 3.34, 34.58], [-1.19, 2.15, 34.4], [-2.87, 2.95, 34.37], [-0.83, 5.43, 34.09], [-0.02, 8.69, 33.9], [0.86, 5.91, 33.53], [0.86, 1.38, 32.68], [-2.82, 3.24, 32.21], [-2.16, 6.61, 32.08], [-0.14, 9.19, 31.89], [2.82, 5.22, 31.66], [-1.36, 4.05, 31.35], [1.08, 6.08, 31.65], [-0.55, 7.3, 31.5], [0.09, 4.88, 30.55], [-4.05, 4.72, 30.24]], "relaxed_positions_A": [[-2.34, 4.68, 6.84], [4.47, 4.68, 8.15], [2.33, 6.94, 8.07], [0.2, 4.68, 8.16], [2.34, 2.42, 8.06], [-0.0, 7.02, 9.82], [-0.0, 2.34, 9.82], [-2.34, 7.02, 11.5], [0.01, 4.68, 11.5], [-2.34, 2.34, 11.5], [4.67, 4.68, 11.5], [-2.34, 4.68, 13.19], [2.34, 4.68, 13.19], [0.0, 0.0, 14.84], [-2.34, 2.34, 14.84], [0.0, 4.68, 14.84], [2.34, 2.34, 14.84], [0.0, 7.02, 16.49], [0.0, 2.34, 16.49], [-2.34, 7.02, 18.15], [0.0, 4.68, 18.15], [-2.34, 2.34, 18.15], [0.0, 0.0, 18.15], [-2.34, 4.68, 19.8], [2.34, 4.68, 19.8], [0.0, 0.0, 21.46], [-2.34, 2.34, 21.46], [0.0, 4.68, 21.46], [2.34, 2.34, 21.46], [0.0, 7.02, 23.11], [0.0, 2.34, 23.11], [2.34, 2.34, 24.8], [0.01, 4.68, 24.78], [-2.33, 2.35, 24.8], [0.0, 9.36, 24.77], [-2.31, 4.68, 26.44], [2.34, 4.7, 26.43], [0.06, 9.18, 28.11], [2.31, 6.99, 28.22], [0.02, 4.9, 28.21], [-2.2, 7.05, 28.08], [0.09, 2.38, 29.32], [3.67, 3.8, 54.51], [-0.52, 4.19, 53.58], [0.2, 1.41, 53.26], [-1.3, 2.74, 52.85], [1.06, 4.72, 52.93], [-3.14, 3.23, 53.14], [-0.23, 8.79, 53.02], [1.82, 2.04, 52.54], [2.67, 5.35, 52.33], [-1.15, 7.26, 51.99], [-1.1, 2.79, 50.99], [4.53, 4.55, 50.74], [0.6, 3.2, 50.39], [2.74, 5.53, 50.28], [1.04, 6.38, 50.27], [-3.27, 5.25, 50.13], [-0.67, 7.2, 50.03], [2.24, 3.78, 49.77], [-1.66, 5.77, 49.54], [-1.2, 1.47, 48.67], [-0.18, 7.94, 48.29], [0.24, 3.67, 47.5], [-3.67, 5.57, 47.05], [-0.64, 2.2, 46.96], [1.81, 4.19, 46.81], [-2.44, 2.95, 46.69], [0.55, 8.39, 46.62], [-2.08, 6.22, 46.37], [3.37, 4.87, 46.18], [-0.41, 6.79, 45.8], [-0.35, 2.21, 44.97], [-4.12, 4.13, 44.59], [1.32, 2.77, 44.39], [3.38, 5.28, 44.15], [1.68, 6.03, 44.07], [-2.57, 4.81, 43.95], [-0.12, 6.79, 43.8], [2.92, 3.42, 43.71], [-1.0, 5.32, 43.26], [-0.57, 1.05, 42.48], [0.45, 7.52, 42.09], [0.87, 3.25, 41.31], [-3.04, 5.15, 40.86], [-0.01, 1.78, 40.77], [2.44, 3.77, 40.62], [-1.81, 2.53, 40.5], [1.18, 7.97, 40.42], [-1.45, 5.8, 40.17], [4.0, 4.45, 39.98], [0.22, 6.37, 39.6], [0.28, 1.79, 38.77], [-3.49, 3.71, 38.39], [1.95, 2.35, 38.2], [4.01, 4.86, 37.96], [2.31, 5.61, 37.88], [-1.94, 4.39, 37.75], [0.51, 6.37, 37.61], [-1.13, 7.68, 37.52], [-0.37, 4.9, 37.06], [0.06, 0.63, 36.29], [1.08, 7.1, 35.9], [1.5, 2.85, 35.15], [-2.41, 4.77, 34.65], [0.6, 1.4, 34.61], [3.08, 3.36, 34.48], [-1.19, 2.15, 34.33], [-2.88, 2.94, 34.26], [-0.81, 5.42, 34.03], [-0.04, 8.7, 33.82], [0.85, 5.92, 33.45], [0.8, 1.39, 32.56], [-2.82, 3.23, 32.12], [-2.22, 6.62, 32.0], [-0.18, 9.19, 31.79], [2.77, 5.19, 31.56], [-1.37, 3.97, 31.17], [1.03, 6.07, 31.54], [-0.59, 7.28, 31.48], [0.07, 4.9, 30.41], [-4.1, 4.68, 30.15]], "largest_force_eV_per_A": 0.035}, "notes_on_the_results": {"warnings": ["The slab of ErAuSn carries a field, by which its levels are put 0.20 eV higher at the interface than in its middle. The values are less sure for that.", "Alone, the slab of ErAuSn has states deep in its gap, as a face that isn't fully reconstructed does. Its bare levels, the dipole and the work may therefore be far from a real surface's, and so may the line-up where the crystals hardly bond.", "r²SCAN all but closes ErAuSn's gap, so its edges are less sure.", "The joined cell has next to no gap in r²SCAN, so the offsets depend on how the states there are filled."]}, "run_times": ["structure search with the learned potential PET-MAD and D3 (122 atoms): 244 s on 16 vCPUs (Intel Xeon).", "r²SCAN+rVV10 potentials and edges of a bulk crystal in our DFT code, 2 runs (3 to 20 atoms): 11 to 20 s each on 16 vCPUs (AMD EPYC, Intel Xeon).", "HSE06 band edges of a bulk crystal in our DFT code (3 atoms): 78 s on 16 vCPUs (Intel Xeon).", "HSE06 band edges of a bulk crystal in our DFT code (20 atoms): 8 s on 60 vCPUs (AMD EPYC).", "r²SCAN+rVV10 relaxation of a slab in our DFT code, 5 runs (42 to 122 atoms): 105 to 1,876 s each on 16 vCPUs (AMD EPYC, Intel Xeon).", "r²SCAN+rVV10 single point of a slab in our DFT code, 5 runs (42 to 122 atoms): 30 to 671 s each on 16 vCPUs (AMD EPYC, Intel Xeon)."]}